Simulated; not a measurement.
{"material": "R-3m YOF(0001) on F-43m GaP(111)B", "family": "junctions of semiconductors and insulators", "design": {"substrate": "GaP", "film": "YOF", "fit": 1}, "method": "One abrupt interface between two stoichiometric slabs in vacuum, at 0 K, with the film strained to the substrate. Each crystal was relaxed beforehand in r²SCAN+rVV10 in VASP. The learned potential PET-MAD ranked its faces and endings, and with D3 chose the arrangement, and but for a ferromagnet set the film's thinning and inner displacements and each slab's far face, which DFT holds as they are. r²SCAN+rVV10 in our DFT code (PAW, 480 eV, dipole correction) relaxed up to 6 Å on each side of the interface, and the same atoms of each slab alone, for up to three pairs of endings. The values are those of the pair with the highest work of separation less what its two cuts cost in the potential. Band edges are those of the unstrained bulk crystals in HSE06, plus any spin–orbit shift from r²SCAN in VASP, lined up by the atoms' potentials in each slab's middle, and followed to the interface along any field there.", "check_against_measurements": {"summary": "The valence offsets were compared with published measurements on 103 pairs, whatever face was measured, and the conduction offsets on 40, many of them derived from measured gaps. They were 0.91 and 0.93 eV off (root mean square). Half of the valence offsets were within 0.38 eV, but 19 missed by over 1 eV, and the worst by 3.9 eV. Sorted afterwards, those with a face that is said to be made neutral by a partly filled plane, or with a warning of a field, did no better than predicting no change, and those with a gap of over 6 eV were about 1.2 eV off. The work and the dipole are unchecked. About a fifth of the library was added after this comparison: most of its magnets, ordered alloys and semimetals, every crystal of over 24 atoms, and those with Pr, Nd or a noble gas.", "properties": {"valence offset": {"bar": "missed, with a mean error in a change of 0.92 eV, against a bar of 0.35 and 1.76 for predicting no change", "least_change_taken_as_resolved": "0.95 eV"}, "conduction offset": {"bar": "missed, with a mean error in a change of 0.70 eV, against a bar of 0.35 and 1.42 for predicting no change", "least_change_taken_as_resolved": "0.95 eV"}}}, "known_limit": "Where a line on other endings gives only their values, their warnings weren't printed. Such an ending may have a field, charge in its bands, next to no gap or rearranged atoms, as about half of those in a test of junctions did. Our DFT code often warns that a k-mesh, which is shifted off Γ, lacks the crystal's symmetry. For 107 bulk crystals with that warning, the HSE06 gaps were within 0.1 eV of VASP's. Its effect on the slabs is untested.", "warnings": ["Nothing tests whether the two crystals would react, or whether this interface could be grown. Other faces, endings or oxygen contents can give very different values."], "caution": "Some of these results are doubtful; see the notes after them.", "substrate": {"formula": "GaP", "space_group": "F-43m", "lattice_lengths_A": [5.434, 5.434, 5.434], "face": "(111)B", "cells_in_the_ending": 4, "outer_planes_before_relaxing": "Ga, P₄ at 2.4 Å", "hse06_gap_eV": 2.21, "spin_orbit_coupling_included": true, "bare_ionisation_energy_eV": 5.19, "bare_electron_affinity_eV": 2.97}, "film": {"formula": "YOF", "space_group": "R-3m", "lattice_lengths_A": [3.786, 3.786, 18.832], "face": "(0001)", "cells_in_the_ending": 1, "outer_planes_before_relaxing": "F, Y at 1.0 Å, O at 1.6 Å", "hse06_gap_eV": 6.66, "spin_orbit_coupling_included": true, "bare_ionisation_energy_eV": 7.48, "bare_electron_affinity_eV": 0.82}, "fit": "4 cells of YOF(0001) on 4 of GaP(111)B, with [11-20] along [10-1], in 51.2 Å² and 136 atoms; the film is strained by +1.5% and +1.5% in the plane and −1.3% along its normal", "values": {"valence_offset_eV": -2.9, "conduction_offset_eV": 1.54, "work_of_separation_J_per_m2": 0.53, "shortest_distance_across_A": 1.89, "interface_dipole_eV": -0.61, "alignment": "straddling (type I), with the lower conduction edge in GaP and the higher valence edge in GaP"}, "standard_errors": {}, "definitions": {"valence_offset_eV": "The film's valence edge less the substrate's.", "conduction_offset_eV": "The film's conduction edge less the substrate's.", "work_of_separation_J_per_m2": "The energy to part the interface into two relaxed slabs, with the film still strained.", "shortest_distance_across_A": "The shortest distance between an atom of the substrate and one of the film.", "interface_dipole_eV": "How far joining raises the film's levels against the substrate's, from where a common vacuum level puts them."}, "search": ["the learned potential PET-MAD, with D3's dispersion, relaxed 32 placings of 2 pairs of endings, and has a work of separation of 0.60 J/m² for this one", "GaP(111)B is made neutral by a partly filled outer plane, and ends, before relaxing and in 4 cells of its face, in Ga, P₄ at 2.4 Å", "YOF ends, before relaxing and in one cell of its face, in F, Y at 1.0 Å, O at 1.6 Å"], "other_endings": ["in the same DFT with GaP ending in P₃, Ga₄ at 0.8 Å, which ranks 0.29 J/m² behind: valence offset −0.63 eV, conduction offset +3.82 eV, dipole +0.35 eV and work of separation 0.38 J/m²"], "bonding": "shortest distance across 1.89 Å (F–Ga, the film's atom first); contacts within 1.17 times their covalent radii and 0.7 Å of both atoms' shortest: F–Ga 2.0 per nm² at 1.89 Å", "structure": {"cell_A": [[7.685, 0.0, 0.0], [-3.843, 6.656, 0.0], [0.0, 0.0, 56.0]], "symbols": "Ga Ga Ga P P P P Ga Ga Ga Ga P P P P Ga Ga Ga Ga P P P P Ga Ga Ga Ga P P P P Ga Ga Ga Ga P P P P Ga Ga Ga Ga P P P P Ga Ga Ga Ga P P P P Ga Ga Ga Ga P P P P Ga F Y O O Y F F Y O O Y F F Y O O Y F F Y O O Y F F Y O O Y F F Y O O Y F F Y O O Y F F Y O O Y F F Y O O Y F F Y O O Y F F Y O O Y F F Y O O Y F", "substrate_atoms": 64, "positions_from_the_learned_potential_A": [[0.14, 4.36, 6.84], [1.92, 1.27, 6.84], [3.71, 4.36, 6.84], [4.05, 2.1, 6.94], [1.92, 5.79, 6.95], [-0.21, 2.1, 6.94], [-1.92, 5.55, 7.01], [1.92, 5.56, 9.34], [3.85, 2.22, 9.34], [-1.92, 5.55, 9.42], [-0.01, 2.22, 9.34], [5.77, 3.32, 10.16], [7.68, 0.01, 10.16], [1.92, 3.33, 10.15], [3.85, 0.01, 10.16], [-0.0, 0.0, 12.51], [-1.92, 3.33, 12.51], [3.84, 0.0, 12.51], [1.92, 3.33, 12.51], [0.0, 4.44, 13.29], [1.92, 1.11, 13.29], [3.84, 4.44, 13.29], [5.76, 1.11, 13.29], [1.92, 1.11, 15.64], [-0.0, 4.44, 15.64], [5.76, 1.11, 15.64], [3.84, 4.44, 15.64], [1.92, 5.55, 16.43], [3.84, 2.22, 16.43], [-1.92, 5.55, 16.43], [0.0, 2.22, 16.43], [3.84, 2.22, 18.78], [1.92, 5.55, 18.78], [-0.0, 2.22, 18.78], [-1.92, 5.55, 18.78], [-0.0, 0.0, 19.57], [-1.92, 3.33, 19.57], [3.84, 0.0, 19.57], [1.92, 3.33, 19.57], [-1.92, 3.33, 21.92], [-0.0, 0.0, 21.92], [1.92, 3.33, 21.92], [3.84, 0.0, 21.92], [1.92, 1.11, 22.7], [-0.0, 4.44, 22.7], [5.76, 1.11, 22.7], [3.84, 4.44, 22.7], [0.0, 4.4, 25.07], [1.89, 1.13, 25.07], [3.84, 4.44, 25.06], [5.8, 1.13, 25.07], [3.84, 2.21, 25.77], [1.91, 5.55, 25.77], [0.0, 2.22, 26.05], [-1.91, 5.55, 25.76], [1.78, 5.62, 28.09], [3.84, 2.06, 28.09], [-1.79, 5.62, 28.08], [-0.0, 2.21, 28.6], [5.65, 3.39, 28.97], [3.84, 6.52, 28.98], [2.03, 3.39, 28.98], [-0.01, 6.65, 29.16], [3.85, 4.43, 30.01], [3.85, 0.01, 49.16], [5.77, 1.11, 48.13], [3.85, 2.22, 47.58], [5.77, 1.11, 45.9], [0.01, 2.22, 45.35], [3.85, 0.0, 44.32], [1.93, 5.55, 42.95], [3.85, 0.0, 41.93], [5.77, 1.11, 41.4], [3.85, 0.0, 39.68], [5.77, 1.11, 39.14], [3.85, 2.22, 38.12], [5.76, 1.1, 36.72], [0.01, 2.22, 35.77], [3.85, 0.0, 35.11], [1.95, 5.53, 33.45], [3.85, 0.0, 32.86], [5.82, 1.14, 31.94], [0.01, 0.01, 49.16], [1.93, 1.11, 48.13], [0.01, 2.22, 47.58], [1.93, 1.11, 45.9], [3.85, 2.22, 45.35], [0.01, 0.0, 44.32], [-1.91, 5.55, 42.95], [0.01, 0.0, 41.93], [1.93, 1.11, 41.4], [0.01, 0.0, 39.68], [1.93, 1.11, 39.14], [0.01, 2.22, 38.12], [1.94, 1.1, 36.72], [3.85, 2.22, 35.7], [0.01, 0.01, 35.18], [-1.94, 5.53, 33.45], [0.01, 0.06, 32.97], [1.88, 1.14, 31.94], [1.93, 3.33, 49.16], [3.85, 4.44, 48.13], [1.93, 5.55, 47.58], [3.85, 4.44, 45.9], [-1.92, 5.55, 45.35], [1.93, 3.33, 44.32], [3.85, 2.22, 42.95], [1.93, 3.33, 41.93], [3.85, 4.44, 41.4], [1.93, 3.33, 39.68], [3.85, 4.44, 39.14], [1.93, 5.55, 38.12], [3.85, 4.44, 36.71], [-1.91, 5.55, 35.7], [1.92, 3.32, 35.18], [3.85, 2.25, 33.45], [1.87, 3.29, 32.97], [3.86, 4.44, 31.89], [-1.91, 3.33, 49.16], [0.01, 4.44, 48.13], [-1.91, 5.55, 47.58], [0.01, 4.44, 45.9], [1.93, 5.55, 45.35], [-1.91, 3.33, 44.32], [0.01, 2.22, 42.95], [-1.91, 3.33, 41.93], [0.01, 4.44, 41.4], [-1.91, 3.33, 39.68], [0.01, 4.44, 39.14], [-1.91, 5.55, 38.12], [0.01, 4.45, 36.72], [1.92, 5.55, 35.7], [-1.9, 3.32, 35.18], [0.01, 2.22, 33.54], [-1.86, 3.3, 32.97], [0.01, 4.39, 31.94]], "relaxed_positions_A": [[0.14, 4.36, 6.84], [1.92, 1.27, 6.84], [3.71, 4.36, 6.84], [4.05, 2.1, 6.94], [1.92, 5.79, 6.95], [-0.21, 2.1, 6.94], [-1.92, 5.55, 7.01], [1.92, 5.56, 9.34], [3.85, 2.22, 9.34], [-1.92, 5.55, 9.42], [-0.01, 2.22, 9.34], [5.77, 3.32, 10.16], [7.68, 0.01, 10.16], [1.92, 3.33, 10.15], [3.85, 0.01, 10.16], [0.0, 0.0, 12.51], [-1.92, 3.33, 12.51], [3.84, 0.0, 12.51], [1.92, 3.33, 12.51], [0.0, 4.44, 13.29], [1.92, 1.11, 13.29], [3.84, 4.44, 13.29], [5.76, 1.11, 13.29], [1.92, 1.11, 15.64], [0.0, 4.44, 15.64], [5.76, 1.11, 15.64], [3.84, 4.44, 15.64], [1.92, 5.55, 16.43], [3.84, 2.22, 16.43], [-1.92, 5.55, 16.43], [0.0, 2.22, 16.43], [3.84, 2.22, 18.78], [1.92, 5.55, 18.78], [0.0, 2.22, 18.78], [-1.92, 5.55, 18.78], [0.0, 0.0, 19.57], [-1.92, 3.33, 19.57], [3.84, 0.0, 19.57], [1.92, 3.33, 19.57], [-1.92, 3.33, 21.92], [0.0, 0.0, 21.92], [1.92, 3.33, 21.92], [3.84, 0.0, 21.92], [1.92, 1.11, 22.7], [0.0, 4.44, 22.7], [5.76, 1.11, 22.7], [3.84, 4.44, 22.7], [0.0, 4.41, 25.06], [1.9, 1.12, 25.06], [3.84, 4.44, 25.06], [5.79, 1.12, 25.06], [3.84, 2.2, 25.78], [1.91, 5.55, 25.78], [0.0, 2.22, 26.02], [-1.91, 5.55, 25.78], [1.79, 5.62, 28.11], [3.84, 2.07, 28.11], [-1.79, 5.62, 28.11], [0.0, 2.22, 28.5], [5.67, 3.39, 28.99], [3.84, 6.54, 28.99], [2.02, 3.38, 28.99], [0.0, 6.66, 29.21], [3.84, 4.44, 30.01], [3.85, 0.0, 49.09], [5.77, 1.11, 48.06], [3.85, 2.22, 47.51], [5.77, 1.11, 45.83], [0.0, 2.22, 45.29], [3.85, 0.0, 44.25], [1.93, 5.55, 42.89], [3.85, 0.0, 41.87], [5.77, 1.11, 41.33], [3.85, 0.0, 39.61], [5.77, 1.11, 39.08], [3.85, 2.22, 38.05], [5.76, 1.1, 36.69], [0.01, 2.22, 35.72], [3.85, 0.0, 35.07], [1.95, 5.53, 33.41], [3.85, 0.0, 32.8], [5.82, 1.14, 31.93], [0.01, 0.0, 49.09], [1.93, 1.11, 48.06], [0.01, 2.22, 47.51], [1.93, 1.11, 45.83], [3.85, 2.22, 45.29], [0.01, 0.0, 44.25], [-1.92, 5.55, 42.89], [0.01, 0.0, 41.87], [1.93, 1.11, 41.33], [0.01, 0.0, 39.61], [1.93, 1.11, 39.08], [0.01, 2.22, 38.05], [1.94, 1.1, 36.69], [3.85, 2.21, 35.65], [0.01, 0.01, 35.14], [-1.94, 5.53, 33.41], [0.01, 0.07, 32.92], [1.88, 1.14, 31.93], [1.93, 3.33, 49.09], [3.85, 4.44, 48.06], [1.93, 5.55, 47.51], [3.85, 4.44, 45.83], [-1.92, 5.55, 45.29], [1.93, 3.33, 44.25], [3.85, 2.22, 42.89], [1.93, 3.33, 41.87], [3.85, 4.44, 41.33], [1.93, 3.33, 39.61], [3.85, 4.44, 39.08], [1.93, 5.55, 38.05], [3.85, 4.44, 36.68], [-1.91, 5.55, 35.65], [1.92, 3.32, 35.14], [3.85, 2.24, 33.41], [1.87, 3.3, 32.92], [3.85, 4.44, 31.91], [-1.91, 3.33, 49.09], [0.01, 4.44, 48.06], [-1.91, 5.55, 47.51], [0.01, 4.44, 45.83], [1.93, 5.55, 45.29], [-1.92, 3.33, 44.25], [0.01, 2.22, 42.89], [-1.92, 3.33, 41.87], [0.01, 4.44, 41.33], [-1.92, 3.33, 39.61], [0.01, 4.44, 39.08], [-1.92, 5.55, 38.05], [0.01, 4.45, 36.69], [1.92, 5.55, 35.65], [-1.91, 3.32, 35.14], [0.01, 2.22, 33.5], [-1.86, 3.3, 32.92], [0.01, 4.38, 31.93]], "largest_force_eV_per_A": 0.067}, "notes_on_the_results": {"warnings": ["Alone, the slab of GaP has states deep in its gap, as a face that isn't fully reconstructed does. Its bare levels, the dipole and the work may therefore be far from a real surface's.", "The interface has rearranged, moving an atom of Ga in GaP by 2.6 Å. The work includes that, and another search could end elsewhere."]}, "run_times": ["structure search with the learned potential PET-MAD and D3 (136 atoms): 424 s on 16 vCPUs (AMD EPYC).", "r²SCAN+rVV10 potentials and edges of a bulk crystal in our DFT code, 2 runs (2 to 6 atoms): 3 to 11 s each on 16 vCPUs (AMD EPYC).", "HSE06 band edges of a bulk crystal in our DFT code, 2 runs (2 to 6 atoms): 8 to 9 s each on 16 vCPUs (AMD EPYC, Intel Xeon).", "r²SCAN+rVV10 relaxation of a slab in our DFT code, 5 runs (64 to 136 atoms): 51 to 767 s each on 16 vCPUs (AMD EPYC, Intel Xeon).", "r²SCAN+rVV10 single point of a slab in our DFT code, 5 runs (64 to 136 atoms): 23 to 221 s each on 16 vCPUs (AMD EPYC, Intel Xeon)."]}